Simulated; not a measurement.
{"material": "Fd-3m Si(110) on R3m BaTiO₃(11-20)", "family": "junctions of semiconductors and insulators", "design": {"substrate": "BaTiO3 R3m", "film": "Si", "fit": 1}, "method": "One abrupt interface between two stoichiometric slabs in vacuum, at 0 K, with the film strained to the substrate. Indices are on the axes of each space group's standard setting. Each crystal was relaxed beforehand in r²SCAN+rVV10 in VASP. The learned potential PET-MAD ranked its faces and endings, and with D3 chose the arrangement, and but for magnetic metals and some other magnets set the film's thinning and inner displacements and each slab's far face, which DFT holds as they are. r²SCAN+rVV10 in our DFT code (PAW, 480 eV, dipole correction) relaxed up to 6 Å on each side of the interface, and the same atoms of each slab alone, for up to three pairs of endings. The values are those of the pair with the highest work of separation less the cost of its two cuts, which is the potential's less what the bare slabs gain in DFT. Band edges are those of the unstrained bulk crystals in HSE06, plus any spin–orbit shift from r²SCAN in VASP, lined up by the atoms' potentials in each slab's middle, and followed to the interface along any field there.", "check_against_measurements": {"summary": "The valence offsets were compared with published measurements on 103 pairs, whatever face was measured, and the conduction offsets on 40, many of them derived from measured gaps. They were 0.91 and 0.93 eV off (root mean square). Half of the valence offsets were within 0.38 eV, but 19 missed by over 1 eV, and the worst by 3.9 eV. Sorted afterwards, those with a face that is said to be made neutral by a partly filled plane, or with a warning of a field, did no better than predicting no change, and those with a gap of over 6 eV were about 1.2 eV off. The work and the dipole are unchecked. About a fifth of the library was added after this comparison: most of its magnets, ordered alloys and semimetals, every crystal of over 24 atoms, and those with Pr, Nd or a noble gas.", "properties": {"valence offset": {"bar": "missed, with a mean error in a change of 0.92 eV, against a bar of 0.35 and 1.76 for predicting no change", "least_change_taken_as_resolved": "0.95 eV"}, "conduction offset": {"bar": "missed, with a mean error in a change of 0.70 eV, against a bar of 0.35 and 1.42 for predicting no change", "least_change_taken_as_resolved": "0.95 eV"}}}, "known_limit": "Our DFT code often warns that a k-mesh, which is shifted off Γ, lacks the crystal's symmetry. For 107 bulk crystals with that warning, the HSE06 gaps were within 0.1 eV of VASP's. Its effect on the slabs is untested.", "warnings": ["Nothing tests how far the two crystals would react in time, or whether this interface could be grown. Other faces, endings or oxygen contents can give very different values."], "caution": "Some of these results are doubtful; see the notes after them.", "substrate": {"formula": "BaTiO3", "space_group": "R3m", "lattice_lengths_A": [5.654, 5.654, 6.944], "face": "(11-20)", "cells_in_the_ending": 1, "outer_planes_before_relaxing": "O, BaTiO at 1.4 Å, O₂ at 2.8 Å (the cut goes through a plane of O₂, and leaves it partly filled, with O)", "on_the_relaxed_bare_face": "each element's outermost atom lies at a depth of 0.0 Å for O, 1.0 Å for Ba and 1.2 Å for Ti", "hse06_gap_eV": 3.67, "r2scan_rvv10_gap_without_spin_orbit_coupling_eV": 2.6, "spin_orbit_coupling_included": true, "bare_ionisation_energy_eV": 7.01, "bare_electron_affinity_eV": 3.35}, "film": {"formula": "Si", "space_group": "Fd-3m", "lattice_lengths_A": [5.431, 5.431, 5.431], "face": "(110)", "cells_in_the_ending": 1, "outer_planes_before_relaxing": "Si₂, Si₂ at 1.9 Å", "note": "The lattice lengths are the unstrained crystal's, and the bare levels the strained film's.", "hse06_gap_eV": 1.12, "r2scan_rvv10_gap_without_spin_orbit_coupling_eV": 0.72, "spin_orbit_coupling_included": false, "bare_ionisation_energy_eV": 5.79, "bare_electron_affinity_eV": 4.68}, "fit": "1 cell of Si(110) on 1 of BaTiO₃(11-20), with [1-10] along [1-10-1], in 22.7 Å² and 61 atoms; the film is strained by +4.4% and +4.1% in the plane and −1.9% along its normal", "values": {"valence_offset_eV": 3.0, "conduction_offset_eV": 0.45, "work_of_separation_J_per_m2": 1.68, "shortest_distance_across_A": 1.7, "interface_dipole_eV": 1.79, "alignment": "staggered (type II), with the lower conduction edge in BaTiO₃ and the higher valence edge in Si"}, "standard_errors": {}, "definitions": {"valence_offset_eV": "The film's valence edge less the substrate's.", "conduction_offset_eV": "The film's conduction edge less the substrate's.", "work_of_separation_J_per_m2": "The energy to part the interface into two relaxed slabs, with the film still strained.", "shortest_distance_across_A": "The shortest distance between an atom of the substrate and one of the film.", "interface_dipole_eV": "How far joining raises the film's levels against the substrate's, from where a common vacuum level puts them."}, "search": ["the learned potential PET-MAD, with D3's dispersion, relaxed 32 placings, and has a work of separation of 1.89 J/m² for this one", "BaTiO₃ ends, before relaxing and in one cell of its face, in O, BaTiO at 1.4 Å, O₂ at 2.8 Å (the cut goes through a plane of O₂, and leaves it partly filled, with O)", "Si ends, before relaxing and in one cell of its face, in Si₂, Si₂ at 1.9 Å", "the far face of Si, away from the interface, is capped with hydrogen, which the count of atoms includes"], "other_endings": [], "bonding": "shortest distance across 1.70 Å (Si–O, the film's atom first); contacts within 1.17 times their covalent radii and 0.7 Å of both atoms' shortest: Si–O 4.4 per nm² at 1.70 Å, Si–Ba 4.4 per nm² at 3.37 Å", "structure": {"cell_A": [[4.002, 0.0, 0.0], [0.015, 5.664, 0.0], [0.0, 0.0, 56.0]], "symbols": "O Ba Ti O O O Ba Ti O O O Ba Ti O O O Ba Ti O O O Ba Ti O O O Ba Ti O O O Ba Ti O O Si Si Si Si Si Si Si Si Si Si Si Si Si Si Si Si Si Si Si Si Si Si Si Si H H", "substrate_atoms": 35, "positions_from_the_learned_potential_A": [[1.98, 4.23, 6.54], [4.0, 5.64, 7.58], [2.0, 3.03, 7.8], [3.96, 2.67, 7.72], [1.97, 4.16, 9.21], [1.96, 1.24, 9.06], [4.01, 2.82, 10.57], [2.06, 0.08, 10.52], [3.94, 5.61, 10.52], [1.96, 1.34, 11.94], [1.97, 4.17, 11.97], [4.01, 5.66, 13.37], [2.05, 2.89, 13.37], [3.94, 2.77, 13.37], [1.97, 4.17, 14.77], [1.96, 1.34, 14.8], [4.01, 2.83, 16.2], [2.04, 0.05, 16.2], [3.95, 5.6, 16.2], [1.96, 1.34, 17.59], [1.97, 4.17, 17.63], [4.01, 5.66, 19.02], [2.05, 2.89, 19.02], [3.94, 2.77, 19.02], [1.97, 4.18, 20.46], [1.97, 1.34, 20.53], [0.01, 2.78, 21.8], [2.06, 5.66, 21.85], [3.93, 5.59, 21.9], [1.93, 1.22, 23.41], [1.96, 4.14, 23.27], [4.0, 5.5, 24.85], [2.07, 2.81, 24.5], [3.91, 2.69, 24.55], [1.93, 3.94, 26.07], [1.92, 4.74, 48.18], [3.9, 0.38, 48.17], [3.91, 1.88, 46.35], [1.91, 3.24, 46.35], [1.91, 4.7, 44.48], [3.9, 0.41, 44.48], [3.9, 1.86, 42.6], [1.9, 3.24, 42.6], [1.9, 4.7, 40.71], [3.89, 0.41, 40.71], [3.9, 1.86, 38.83], [1.9, 3.24, 38.83], [1.9, 4.7, 36.95], [3.89, 0.41, 36.95], [3.9, 1.86, 35.06], [1.9, 3.24, 35.06], [1.9, 4.7, 33.18], [3.89, 0.41, 33.18], [3.9, 1.87, 31.31], [1.91, 3.25, 31.28], [1.92, 4.74, 29.41], [3.9, 0.43, 29.44], [3.91, 1.85, 27.59], [1.92, 3.19, 27.59], [1.92, 3.96, 49.46], [3.9, 1.16, 49.46]], "relaxed_positions_A": [[1.98, 4.23, 6.54], [4.0, 5.64, 7.58], [2.0, 3.03, 7.8], [3.96, 2.67, 7.72], [1.97, 4.16, 9.21], [1.96, 1.24, 9.06], [4.01, 2.82, 10.57], [2.06, 0.08, 10.52], [3.94, 5.61, 10.52], [1.96, 1.34, 11.94], [1.97, 4.17, 11.97], [4.01, 5.66, 13.37], [2.05, 2.89, 13.37], [3.94, 2.77, 13.37], [1.97, 4.17, 14.77], [1.96, 1.34, 14.8], [4.01, 2.83, 16.2], [2.04, 0.05, 16.2], [3.95, 5.6, 16.2], [1.96, 1.34, 17.59], [1.97, 4.17, 17.63], [4.01, 5.66, 19.02], [2.05, 2.89, 19.02], [3.94, 2.77, 19.02], [1.97, 4.2, 20.45], [1.97, 1.36, 20.52], [0.01, 2.78, 21.8], [2.06, 5.66, 21.84], [3.94, 5.6, 21.9], [1.93, 1.22, 23.42], [1.96, 4.14, 23.27], [4.01, 5.52, 24.85], [2.09, 2.82, 24.5], [3.92, 2.72, 24.53], [1.92, 3.96, 26.07], [1.92, 4.73, 48.18], [3.9, 0.38, 48.17], [3.9, 1.87, 46.35], [1.91, 3.23, 46.35], [1.91, 4.69, 44.48], [3.9, 0.41, 44.48], [3.89, 1.85, 42.6], [1.9, 3.24, 42.6], [1.9, 4.69, 40.71], [3.89, 0.4, 40.71], [3.89, 1.85, 38.83], [1.9, 3.24, 38.83], [1.9, 4.69, 36.95], [3.89, 0.4, 36.95], [3.89, 1.85, 35.06], [1.9, 3.24, 35.06], [1.9, 4.69, 33.18], [3.89, 0.4, 33.18], [3.9, 1.86, 31.31], [1.9, 3.24, 31.27], [1.9, 4.72, 29.4], [3.89, 0.42, 29.42], [3.89, 1.84, 27.57], [1.9, 3.17, 27.58], [1.92, 3.95, 49.46], [3.9, 1.15, 49.46]], "largest_force_eV_per_A": 0.039}, "notes_on_the_results": {"warnings": ["The slab of BaTiO₃ carries a field, by which its levels are put 0.18 eV lower at the interface than in its middle. The values are less sure for that.", "BaTiO₃'s bare levels, and so the dipole, are those of its partly filled plane, and may be far from a real surface's. So may the line-up, where the crystals hardly bond."]}, "run_times": ["structure search with the learned potential PET-MAD and D3 (61 atoms): 137 s on 16 vCPUs (AMD EPYC).", "r²SCAN+rVV10 potentials and edges of a bulk crystal in our DFT code, 2 runs (2 to 5 atoms): 5 to 8 s each on 16 vCPUs (Intel Xeon).", "HSE06 band edges of a bulk crystal in our DFT code, 2 runs (2 to 5 atoms): 6 s each on 16 vCPUs (AMD EPYC, Intel Xeon).", "r²SCAN+rVV10 relaxation of a slab in our DFT code, 3 runs (26 to 61 atoms): 43 to 195 s each on 16 vCPUs (Intel Xeon).", "r²SCAN+rVV10 single point of a slab in our DFT code, 3 runs (26 to 61 atoms): 16 to 58 s each on 16 vCPUs (Intel Xeon)."]}